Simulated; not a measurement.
{"material": "I4₁/amd Sn(101) on P-3m1 La₂O₃(0001)", "family": "metals on semiconductors and insulators", "design": {"substrate": "La2O3", "film": "Sn", "fit": 1}, "method": "One abrupt interface between two stoichiometric slabs in vacuum, at 0 K, with the film strained to the substrate. Each crystal was relaxed beforehand in r²SCAN+rVV10 in VASP. The learned potential PET-MAD ranked its faces and endings, and with D3 chose the arrangement, and but for a ferromagnet set the film's thinning and inner displacements and each slab's far face, which DFT holds as they are. r²SCAN+rVV10 in our DFT code (PAW, 480 eV, dipole correction) relaxed up to 6 Å on each side of the interface, and the same atoms of each slab alone, for up to three pairs of endings. The values are those of the pair with the highest work of separation less what its two cuts cost in the potential. Band edges are those of the unstrained bulk crystals in HSE06, plus any spin–orbit shift from r²SCAN in VASP, lined up by the atoms' potentials in each slab's middle, and followed to the interface along any field there.", "check_against_measurements": {"summary": "The barriers were compared with published measurements on 249 pairs, whatever face was measured and with a pair's two barriers related by its measured gap, and were 0.45 eV off for electrons and 0.53 for holes (root mean square), with the largest misses on wide gaps. Their differences between two substrates under one metal beat predicting none, though for electrons only narrowly without the gaps of over 5 eV, but those between two metals on one substrate didn't: they were 0.44 eV off against 0.38, though 70% of those measured at 0.2 eV or more had the right sign. The works were compared with those of 62 pairs, mostly from liquid drops on ceramics or glass and then raised by 28% (the median by which the solid metals' calculated surface energies exceed their liquids' measured surface tensions), and were 0.76 J/m² too high on average, most of all on nitrides, SiC and diamond, and their differences were worse than predicting none (1.04 against 0.54 J/m²). The dipole is unchecked. Where two metals' barriers were calculated to differ by 0.65 eV or more, the measured difference was typically a third of that, so a ranking of metals is the calculation's, and may not hold in real contacts. The 25 electron barriers that were calculated at 0.6 eV or less, with 1.5 eV or more for holes, were 0.5 eV too low on average. About a fifth of the library was added after this comparison: most of its magnets, ordered alloys and semimetals, every crystal of over 24 atoms, and those with Pr, Nd or a noble gas. Eleven electron barriers with those metals, seven of them Cr's, were then 0.77 eV off, or 0.43 without Cr on BN, which was 2.2 eV too low. Three more were stopped unfinished.", "properties": {"electron barrier": {"bar": "missed, with an error in a change of substrate of 0.63 eV, against a bar of 0.40 and 1.31 for predicting no change", "least_change_taken_as_resolved": "0.65 eV"}, "hole barrier": {"bar": "missed, with an error in a change of substrate of 0.80 eV, against a bar of 0.40 and 1.71 for predicting no change", "least_change_taken_as_resolved": "0.8 eV"}}, "failed": {"a barrier's change between two metals on one substrate": "an error of 0.44 eV, against a bar of 0.40 and 0.38 for predicting no change", "work of separation": "an error in a change of 1.04 J/m², against a bar of 0.45 and 0.54 for predicting no change"}}, "known_limit": "Against measurements of liquid metals on crystals with a gap, this method's works of separation did worse than predicting no change. They are those of ideal, clean faces, and can be many times the measured ones, above all on diamond, SiC and nitrides.", "warnings": ["Nothing tests whether the two crystals would react, or whether this interface could be grown. Other faces, endings or oxygen contents can give very different values."], "substrate": {"formula": "La2O3", "space_group": "P-3m1", "lattice_lengths_A": [3.924, 3.924, 6.077], "face": "(0001)", "cells_in_the_ending": 1, "outer_planes_before_relaxing": "O, La at 0.7 Å, O at 2.1 Å", "hse06_gap_eV": 5.27, "spin_orbit_coupling_included": true, "bare_ionisation_energy_eV": 6.37, "bare_electron_affinity_eV": 1.09}, "film": {"formula": "Sn", "space_group": "I4_1/amd", "lattice_lengths_A": [5.836, 5.836, 3.185], "face": "(101)", "cells_in_the_ending": 1, "outer_planes_before_relaxing": "Sn, Sn at 0.7 Å, Sn at 2.8 Å", "bare_work_function_eV": 4.1}, "fit": "4 cells of Sn(101) on 6 of La₂O₃(0001), with [10-1] along [1-100], in 80.0 Å² and 130 atoms; the film is strained by +2.2% and +0.9% in the plane and −1.3% along its normal", "values": {"electron_barrier_eV": 1.91, "hole_barrier_eV": 3.36, "work_of_separation_J_per_m2": 0.59, "shortest_distance_across_A": 2.25, "interface_dipole_eV": 1.1}, "standard_errors": {}, "definitions": {"electron_barrier_eV": "The substrate's conduction edge less the Fermi level.", "hole_barrier_eV": "The Fermi level less the substrate's valence edge.", "work_of_separation_J_per_m2": "The energy to part the interface into two relaxed slabs, with the film still strained.", "shortest_distance_across_A": "The shortest distance between an atom of the substrate and one of the film.", "interface_dipole_eV": "How far joining raises the film's levels against the substrate's, from where a common vacuum level puts them."}, "search": ["the learned potential PET-MAD, with D3's dispersion, relaxed 32 placings, and has a work of separation of 0.69 J/m² for this one", "La₂O₃ ends, before relaxing and in one cell of its face, in O, La at 0.7 Å, O at 2.1 Å", "Sn ends, before relaxing and in one cell of its face, in Sn, Sn at 0.7 Å, Sn at 2.8 Å"], "other_endings": [], "bonding": "shortest distance across 2.25 Å (Sn–O, the film's atom first); contacts within 1.17 times their covalent radii and 0.7 Å of both atoms' shortest: Sn–O 5.0 per nm² at 2.25–2.37 Å, Sn–La 5.0 per nm² at 3.55–3.64 Å", "structure": {"cell_A": [[0.0, 6.797, 0.0], [-11.772, 0.0, 0.0], [0.0, 0.0, 43.2]], "symbols": "O La O La O O La O La O O La O La O O La O La O O La O La O O La O La O O La O La O O La O La O O La O La O O La O La O O La O La O O La O La O O La O La O O La O La O O La O La O O La O La O O La O La O O La O La O Sn Sn Sn Sn Sn Sn Sn Sn Sn Sn Sn Sn Sn Sn Sn Sn Sn Sn Sn Sn Sn Sn Sn Sn Sn Sn Sn Sn Sn Sn Sn Sn Sn Sn Sn Sn Sn Sn Sn Sn", "substrate_atoms": 90, "positions_from_the_learned_potential_A": [[-7.85, 2.26, 6.55], [-5.89, 1.13, 7.18], [-7.85, 0.01, 8.72], [-7.85, 2.26, 10.21], [-5.88, 1.13, 10.88], [-7.85, 2.27, 12.65], [-5.89, 1.13, 13.31], [-7.85, 0.0, 14.8], [-7.85, 2.27, 16.29], [-5.89, 1.13, 16.95], [-7.84, 2.34, 18.75], [-5.9, 1.12, 19.39], [-7.85, 0.4, 20.88], [-7.83, 2.21, 22.36], [-5.99, 1.01, 23.3], [-9.81, 5.66, 6.55], [-7.85, 4.53, 7.18], [-9.81, 3.4, 8.72], [-9.81, 5.66, 10.21], [-7.85, 4.53, 10.88], [-9.81, 5.66, 12.65], [-7.85, 4.53, 13.31], [-9.81, 3.4, 14.8], [-9.81, 5.66, 16.29], [-7.85, 4.53, 16.95], [-9.78, 5.63, 18.76], [-7.85, 4.55, 19.41], [-10.14, 3.18, 21.03], [-9.87, 5.56, 22.44], [-7.84, 4.55, 22.01], [-3.93, 2.26, 6.55], [-1.96, 1.13, 7.18], [-3.92, 0.01, 8.72], [-3.93, 2.26, 10.21], [-1.96, 1.13, 10.88], [-3.92, 2.27, 12.65], [-1.96, 1.13, 13.31], [-3.92, 0.0, 14.8], [-3.92, 2.27, 16.29], [-1.96, 1.13, 16.95], [-3.89, 2.23, 18.76], [-1.96, 1.15, 19.41], [-4.24, 6.52, 21.06], [-3.99, 2.18, 22.48], [-1.97, 1.14, 22.0], [-5.89, 5.66, 6.55], [-3.93, 4.53, 7.18], [-5.88, 3.4, 8.72], [-5.89, 5.66, 10.21], [-3.92, 4.53, 10.88], [-5.89, 5.66, 12.65], [-3.92, 4.53, 13.31], [-5.89, 3.4, 14.8], [-5.89, 5.66, 16.29], [-3.92, 4.53, 16.95], [-5.92, 5.63, 18.76], [-3.91, 4.51, 19.39], [-5.58, 3.12, 21.05], [-5.82, 5.57, 22.49], [-3.82, 4.39, 23.31], [-0.0, 2.26, 6.55], [-9.81, 1.13, 7.18], [-11.77, 0.01, 8.72], [-0.0, 2.26, 10.21], [-9.81, 1.13, 10.88], [-0.0, 2.27, 12.65], [-9.81, 1.13, 13.31], [0.0, 0.0, 14.8], [-0.0, 2.27, 16.29], [-9.81, 1.13, 16.95], [-0.04, 2.24, 18.76], [-9.8, 1.12, 19.39], [-11.44, 6.58, 21.02], [-11.71, 2.16, 22.45], [-9.72, 1.03, 23.25], [-1.96, 5.66, 6.55], [-0.0, 4.53, 7.18], [-1.96, 3.4, 8.72], [-1.96, 5.66, 10.21], [-11.77, 4.53, 10.88], [-1.96, 5.66, 12.65], [-0.0, 4.53, 13.31], [-1.96, 3.4, 14.8], [-1.96, 5.66, 16.29], [-0.0, 4.53, 16.95], [-1.96, 5.73, 18.75], [-0.02, 4.52, 19.39], [-1.98, 3.8, 20.88], [-1.99, 5.61, 22.37], [-0.09, 4.43, 23.24], [-3.42, 4.58, 36.65], [-3.42, 0.71, 36.25], [-3.43, 2.89, 34.09], [-3.43, 5.93, 33.6], [-3.43, 1.31, 31.4], [-3.43, 4.3, 30.72], [-3.44, 6.51, 28.51], [-3.45, 2.71, 28.04], [-3.5, 4.61, 25.51], [-3.34, 0.75, 25.58], [-9.31, 4.58, 36.65], [-9.31, 0.71, 36.25], [-9.31, 2.89, 34.09], [-9.31, 5.93, 33.6], [-9.31, 1.31, 31.4], [-9.31, 4.3, 30.72], [-9.31, 6.32, 28.53], [-9.31, 2.6, 28.13], [-9.33, 4.76, 25.91], [-9.38, 0.89, 25.41], [-6.37, 1.18, 36.65], [-6.36, 4.11, 36.25], [-6.37, 6.29, 34.09], [-6.37, 2.53, 33.6], [-6.37, 4.71, 31.4], [-6.37, 0.9, 30.72], [-6.37, 3.11, 28.51], [-6.36, 6.11, 28.03], [-6.32, 1.21, 25.5], [-6.48, 4.15, 25.59], [-0.48, 1.18, 36.65], [-0.48, 4.11, 36.25], [-0.48, 6.29, 34.09], [-0.48, 2.53, 33.6], [-0.49, 4.71, 31.4], [-0.48, 0.9, 30.72], [-0.5, 2.92, 28.52], [-0.5, 6.0, 28.13], [-0.48, 1.35, 25.9], [-0.43, 4.29, 25.4]], "relaxed_positions_A": [[-7.85, 2.26, 6.55], [-5.89, 1.13, 7.18], [-7.85, 0.01, 8.72], [-7.85, 2.26, 10.21], [-5.88, 1.13, 10.88], [-7.85, 2.27, 12.65], [-5.89, 1.13, 13.31], [-7.85, 0.0, 14.8], [-7.85, 2.27, 16.29], [-5.89, 1.13, 16.95], [-7.85, 2.33, 18.75], [-5.9, 1.12, 19.4], [-7.86, 0.34, 20.87], [-7.82, 2.22, 22.36], [-5.96, 1.04, 23.21], [-9.81, 5.66, 6.55], [-7.85, 4.53, 7.18], [-9.81, 3.4, 8.72], [-9.81, 5.66, 10.21], [-7.85, 4.53, 10.88], [-9.81, 5.66, 12.65], [-7.85, 4.53, 13.31], [-9.81, 3.4, 14.8], [-9.81, 5.66, 16.29], [-7.85, 4.53, 16.95], [-9.77, 5.63, 18.75], [-7.85, 4.55, 19.44], [-10.12, 3.22, 20.98], [-9.86, 5.61, 22.43], [-7.85, 4.54, 22.09], [-3.93, 2.26, 6.55], [-1.96, 1.13, 7.18], [-3.92, 0.01, 8.72], [-3.93, 2.26, 10.21], [-1.96, 1.13, 10.88], [-3.92, 2.27, 12.65], [-1.96, 1.13, 13.31], [-3.92, 0.0, 14.8], [-3.92, 2.27, 16.29], [-1.96, 1.13, 16.95], [-3.88, 2.23, 18.75], [-1.96, 1.15, 19.44], [-4.2, 6.57, 20.99], [-3.99, 2.22, 22.46], [-1.96, 1.14, 22.09], [-5.89, 5.66, 6.55], [-3.93, 4.53, 7.18], [-5.88, 3.4, 8.72], [-5.89, 5.66, 10.21], [-3.92, 4.53, 10.88], [-5.89, 5.66, 12.65], [-3.92, 4.53, 13.31], [-5.89, 3.4, 14.8], [-5.89, 5.66, 16.29], [-3.92, 4.53, 16.95], [-5.93, 5.63, 18.75], [-3.91, 4.52, 19.4], [-5.61, 3.17, 20.98], [-5.82, 5.62, 22.46], [-3.85, 4.44, 23.21], [-0.0, 2.26, 6.55], [-9.81, 1.13, 7.18], [-11.77, 0.01, 8.72], [-0.0, 2.26, 10.21], [-9.81, 1.13, 10.88], [0.0, 2.27, 12.65], [-9.81, 1.13, 13.31], [0.0, 0.0, 14.8], [0.0, 2.27, 16.29], [-9.81, 1.13, 16.95], [-0.04, 2.23, 18.75], [-9.8, 1.12, 19.39], [-11.46, 6.62, 20.98], [-11.72, 2.21, 22.43], [-9.74, 1.08, 23.21], [-1.96, 5.66, 6.55], [-0.0, 4.53, 7.18], [-1.96, 3.4, 8.72], [-1.96, 5.66, 10.21], [-11.77, 4.53, 10.88], [-1.96, 5.66, 12.65], [0.0, 4.53, 13.31], [-1.96, 3.4, 14.8], [-1.96, 5.66, 16.29], [0.0, 4.53, 16.95], [-1.96, 5.73, 18.75], [-0.01, 4.52, 19.39], [-1.95, 3.74, 20.87], [-1.99, 5.61, 22.37], [-0.07, 4.48, 23.21], [-3.43, 4.54, 36.63], [-3.43, 0.68, 36.24], [-3.43, 2.85, 34.07], [-3.43, 5.89, 33.58], [-3.43, 1.28, 31.38], [-3.43, 4.26, 30.7], [-3.44, 6.44, 28.53], [-3.44, 2.72, 28.03], [-3.49, 4.64, 25.55], [-3.37, 0.78, 25.65], [-9.32, 4.54, 36.63], [-9.31, 0.68, 36.24], [-9.32, 2.85, 34.07], [-9.32, 5.89, 33.58], [-9.32, 1.28, 31.38], [-9.32, 4.26, 30.7], [-9.32, 6.33, 28.52], [-9.31, 2.59, 28.11], [-9.32, 4.74, 25.91], [-9.37, 0.9, 25.42], [-6.37, 1.14, 36.63], [-6.37, 4.07, 36.24], [-6.38, 6.25, 34.07], [-6.38, 2.49, 33.58], [-6.38, 4.67, 31.38], [-6.38, 0.86, 30.7], [-6.37, 3.04, 28.53], [-6.37, 6.13, 28.03], [-6.32, 1.24, 25.55], [-6.44, 4.18, 25.65], [-0.49, 1.14, 36.63], [-0.48, 4.07, 36.24], [-0.49, 6.25, 34.07], [-0.49, 2.49, 33.58], [-0.49, 4.67, 31.38], [-0.49, 0.86, 30.7], [-0.49, 2.93, 28.52], [-0.5, 5.99, 28.11], [-0.49, 1.34, 25.91], [-0.44, 4.3, 25.42]], "largest_force_eV_per_A": 0.059}, "run_times": ["structure search with the learned potential PET-MAD and D3 (130 atoms): 260 s on 16 vCPUs (AMD EPYC).", "r²SCAN+rVV10 potentials and edges of a bulk crystal in our DFT code (5 atoms): 6 s on 16 vCPUs (AMD EPYC).", "HSE06 band edges of a bulk crystal in our DFT code (5 atoms): 7 s on 16 vCPUs (AMD EPYC).", "r²SCAN+rVV10 relaxation of a slab in our DFT code, 3 runs (40 to 130 atoms): 39 to 1,042 s each on 16 vCPUs (AMD EPYC, Intel Xeon).", "r²SCAN+rVV10 single point of a slab in our DFT code (130 atoms): 183 s on 60 vCPUs (AMD EPYC).", "r²SCAN+rVV10 single point of a slab in our DFT code, 2 runs (40 to 90 atoms): 52 to 103 s each on 16 vCPUs (AMD EPYC, Intel Xeon)."]}